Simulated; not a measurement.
{"material": "P6₃mc KSnAs(10-10) on I-42d CuAlTe₂(001)", "family": "junctions of semiconductors and insulators", "design": {"substrate": "CuAlTe2", "film": "KSnAs", "fit": 1}, "method": "One abrupt interface between two stoichiometric slabs in vacuum, at 0 K, with the film strained to the substrate. Indices are on the axes of each space group's standard setting. Each crystal was relaxed beforehand in r²SCAN+rVV10 in VASP. The learned potential PET-MAD ranked its faces and endings, and with D3 chose the arrangement, and but for magnetic metals and some other magnets set the film's thinning and inner displacements and each slab's far face, which DFT holds as they are. r²SCAN+rVV10 in our DFT code (PAW, 480 eV, dipole correction) relaxed up to 6 Å on each side of the interface, and the same atoms of each slab alone, for up to three pairs of endings. The values are those of the pair with the highest work of separation less the cost of its two cuts, which is the potential's less what the bare slabs gain in DFT. Band edges are those of the unstrained bulk crystals in HSE06, plus any spin–orbit shift from r²SCAN in VASP, lined up by the atoms' potentials in each slab's middle, and followed to the interface along any field there.", "check_against_measurements": {"summary": "The valence offsets were compared with published measurements on 103 pairs, whatever face was measured, and the conduction offsets on 40, many of them derived from measured gaps. They were 0.91 and 0.93 eV off (root mean square). Half of the valence offsets were within 0.38 eV, but 19 missed by over 1 eV, and the worst by 3.9 eV. Sorted afterwards, those with a face that is said to be made neutral by a partly filled plane, or with a warning of a field, did no better than predicting no change, and those with a gap of over 6 eV were about 1.2 eV off. The work and the dipole are unchecked. About a fifth of the library was added after this comparison: most of its magnets, ordered alloys and semimetals, every crystal of over 24 atoms, and those with Pr, Nd or a noble gas.", "properties": {"valence offset": {"bar": "missed, with a mean error in a change of 0.92 eV, against a bar of 0.35 and 1.76 for predicting no change", "least_change_taken_as_resolved": "0.95 eV"}, "conduction offset": {"bar": "missed, with a mean error in a change of 0.70 eV, against a bar of 0.35 and 1.42 for predicting no change", "least_change_taken_as_resolved": "0.95 eV"}}}, "known_limit": "Our DFT code often warns that a k-mesh, which is shifted off Γ, lacks the crystal's symmetry. For 107 bulk crystals with that warning, the HSE06 gaps were within 0.1 eV of VASP's. Its effect on the slabs is untested.", "warnings": ["Nothing tests how far the two crystals would react in time, or whether this interface could be grown. Other faces, endings or oxygen contents can give very different values."], "caution": "Some of these results are doubtful; see the notes after them.", "substrate": {"formula": "CuAlTe2", "space_group": "I-42d", "lattice_lengths_A": [6.017, 6.017, 11.96], "face": "(001)", "cells_in_the_ending": 1, "outer_planes_before_relaxing": "Te, CuAl at 1.5 Å, Te₂ at 3.0 Å (the cut goes through a plane of Te₂, and leaves it partly filled, with Te)", "on_the_relaxed_bare_face": "each element's outermost atom lies at a depth of 0.0 Å for Te, 2.0 Å for Cu and 2.1 Å for Al", "hse06_gap_eV": 2.11, "r2scan_rvv10_gap_without_spin_orbit_coupling_eV": 1.69, "spin_orbit_coupling_included": true, "bare_ionisation_energy_eV": 5.93, "bare_electron_affinity_eV": 3.82}, "film": {"formula": "KSnAs", "space_group": "P6_3mc", "lattice_lengths_A": [4.12, 4.12, 12.69], "face": "(10-10)", "cells_in_the_ending": 1, "outer_planes_before_relaxing": "Sn, KAs at 1.2 Å, KAs at 2.4 Å (the cut goes through a plane of Sn₂, and leaves it partly filled, with Sn)", "on_the_relaxed_bare_face": "each element's outermost atom lies at a depth of 0.0 Å for Sn, 0.0 Å for K and 0.4 Å for As", "note": "The lattice lengths are the unstrained crystal's, and the bare levels the strained film's.", "hse06_gap_eV": 0.86, "r2scan_rvv10_gap_without_spin_orbit_coupling_eV": 0.72, "spin_orbit_coupling_included": true, "bare_ionisation_energy_eV": 3.13, "bare_electron_affinity_eV": 2.27}, "fit": "2 cells of KSnAs(10-10) on 3 of CuAlTe₂(001), with [1-210] along [110], in 108.6 Å² and 168 atoms; the film is strained by +3.3% and +0.6% in the plane and −0.9% along its normal", "values": {"valence_offset_eV": 1.16, "conduction_offset_eV": -0.09, "work_of_separation_J_per_m2": 0.49, "shortest_distance_across_A": 2.69, "interface_dipole_eV": -1.64, "alignment": "between types I and II, as the two conduction edges are nearly level"}, "standard_errors": {}, "definitions": {"valence_offset_eV": "The film's valence edge less the substrate's.", "conduction_offset_eV": "The film's conduction edge less the substrate's.", "work_of_separation_J_per_m2": "The energy to part the interface into two relaxed slabs, with the film still strained.", "shortest_distance_across_A": "The shortest distance between an atom of the substrate and one of the film.", "interface_dipole_eV": "How far joining raises the film's levels against the substrate's, from where a common vacuum level puts them."}, "search": ["the learned potential PET-MAD, with D3's dispersion, relaxed 32 placings, and has a work of separation of 0.50 J/m² for this one", "CuAlTe₂ ends, before relaxing and in one cell of its face, in Te, CuAl at 1.5 Å, Te₂ at 3.0 Å (the cut goes through a plane of Te₂, and leaves it partly filled, with Te)", "KSnAs ends, before relaxing and in one cell of its face, in Sn, KAs at 1.2 Å, KAs at 2.4 Å (the cut goes through a plane of Sn₂, and leaves it partly filled, with Sn)"], "other_endings": [], "bonding": "shortest distance across 2.69 Å (Sn–Al, the film's atom first); contacts within 1.17 times their covalent radii and 0.7 Å of both atoms' shortest: Sn–Al 0.9 per nm² at 2.69 Å, Sn–Cu 0.9 per nm² at 2.69 Å, Sn–Te 1.8 per nm² at 2.98–3.02 Å, K–Te 5.5 per nm² at 3.29–3.58 Å", "structure": {"cell_A": [[6.017, 6.017, 0.0], [-12.035, 6.017, 0.0], [0.0, 0.0, 60.48]], "symbols": "Te Cu Al Te Te Cu Al Te Te Cu Al Te Te Cu Al Te Te Cu Al Te Te Cu Al Te Te Cu Al Te Te Cu Al Te Te Cu Al Te Te Cu Al Te Te Cu Al Te Te Cu Al Te Te Cu Al Te Te Cu Al Te Te Cu Al Te Te Cu Al Te Te Cu Al Te Te Cu Al Te Te Cu Al Te Te Cu Al Te Te Cu Al Te Sn K As K As Sn Sn K As K As Sn Sn K As K As Sn Sn K As K As Sn Sn K As K As Sn Sn K As K As Sn Sn K As K As Sn Sn K As K As Sn Sn K As K As Sn Sn K As K As Sn Sn K As K As Sn Sn K As K As Sn Sn K As K As Sn Sn K As K As Sn", "substrate_atoms": 84, "positions_from_the_learned_potential_A": [[-7.62, 4.87, 6.98], [-2.39, 9.66, 8.98], [-6.56, 5.57, 9.07], [-4.5, 10.53, 10.3], [-1.6, 7.62, 10.34], [-3.02, 6.02, 11.8], [-5.99, 9.02, 11.85], [-7.52, 4.57, 13.33], [-4.51, 7.47, 13.33], [-6.02, 6.02, 14.83], [-3.01, 9.03, 14.83], [-1.45, 7.52, 16.32], [-4.57, 10.53, 16.32], [-6.02, 9.03, 17.82], [-3.01, 6.02, 17.82], [-4.51, 7.58, 19.31], [-7.52, 4.46, 19.31], [-3.01, 9.03, 20.81], [-6.02, 6.02, 20.81], [-4.46, 10.53, 22.3], [-1.56, 7.52, 22.3], [-3.07, 5.9, 24.02], [-6.0, 8.99, 23.76], [-7.4, 4.62, 25.45], [-4.46, 7.62, 25.42], [-5.41, 5.61, 26.78], [-3.11, 9.3, 26.96], [-4.47, 10.89, 28.51], [4.41, 4.87, 6.98], [3.63, 3.64, 8.98], [5.47, 5.57, 9.07], [1.52, 4.51, 10.3], [-7.62, 7.62, 10.34], [-9.04, 6.02, 11.8], [0.03, 3.0, 11.85], [4.51, 4.57, 13.33], [-10.53, 7.47, 13.33], [0.0, 0.0, 14.83], [3.01, 3.01, 14.83], [-7.47, 7.52, 16.32], [1.45, 4.51, 16.32], [0.0, 3.01, 17.82], [-9.03, 6.02, 17.82], [1.5, 1.56, 19.31], [-7.52, 10.48, 19.31], [3.01, 3.01, 20.81], [0.0, 0.0, 20.81], [1.56, 4.51, 22.3], [-7.58, 7.52, 22.3], [-8.94, 5.96, 23.83], [0.02, 2.97, 23.71], [-7.4, 10.65, 25.21], [-10.42, 7.58, 25.24], [-5.64, 11.82, 26.51], [2.47, 3.77, 26.32], [1.92, 4.71, 28.59], [-1.6, 4.87, 6.98], [-2.39, 3.64, 8.98], [-0.54, 5.57, 9.07], [-4.5, 4.51, 10.3], [-1.6, 1.6, 10.34], [2.99, 6.02, 11.8], [-5.99, 3.0, 11.85], [-1.5, 4.57, 13.33], [1.5, 7.47, 13.33], [0.0, 6.02, 14.83], [-3.01, 3.01, 14.83], [-1.45, 1.5, 16.32], [-4.57, 4.51, 16.32], [-6.02, 3.01, 17.82], [3.01, 6.02, 17.82], [1.5, 7.58, 19.31], [-1.5, 4.46, 19.31], [-3.01, 3.01, 20.81], [0.0, 6.02, 20.81], [-4.46, 4.51, 22.3], [-1.56, 1.5, 22.3], [2.95, 6.03, 23.83], [-0.07, 9.04, 23.77], [-1.15, 4.67, 25.27], [1.61, 7.71, 25.25], [0.85, 5.63, 26.51], [-3.61, 4.09, 25.9], [-3.6, 4.7, 28.4], [2.35, 6.72, 53.5], [-4.3, 4.39, 53.48], [2.0, 4.07, 53.18], [-6.73, 9.81, 52.41], [-4.22, 7.32, 52.18], [-1.93, 2.05, 50.78], [-3.45, 9.55, 50.89], [-2.51, 5.61, 49.85], [3.54, 5.61, 49.66], [-5.38, 11.51, 48.53], [-2.5, 8.61, 48.53], [2.6, 6.53, 47.3], [-4.92, 8.03, 47.37], [-3.88, 3.99, 46.14], [2.01, 4.1, 46.14], [-6.89, 10.01, 44.99], [-4.0, 7.11, 44.99], [-1.91, 2.02, 43.77], [-3.41, 9.54, 43.83], [-2.38, 5.5, 42.61], [3.52, 5.61, 42.61], [-5.38, 11.51, 41.46], [-2.5, 8.61, 41.45], [2.6, 6.53, 40.23], [-4.92, 8.03, 40.29], [-3.88, 3.99, 39.07], [2.01, 4.1, 39.07], [-6.89, 10.01, 37.92], [-4.0, 7.11, 37.92], [-1.91, 2.02, 36.69], [-3.41, 9.54, 36.76], [-2.38, 5.5, 35.53], [3.52, 5.61, 35.53], [-5.44, 11.6, 34.22], [-2.51, 8.64, 34.37], [2.62, 6.5, 33.18], [-4.96, 8.12, 33.29], [-3.58, 3.63, 31.69], [2.02, 4.13, 32.12], [-7.18, 10.28, 30.52], [-3.97, 6.98, 31.07], [-2.62, 8.66, 29.55], [-0.65, 3.71, 53.5], [-1.29, 7.4, 53.48], [-1.01, 1.07, 53.18], [-9.74, 6.8, 52.41], [-7.23, 4.31, 52.18], [1.08, 5.06, 50.78], [-6.46, 6.55, 50.89], [0.5, 8.62, 49.85], [0.53, 2.6, 49.66], [-8.39, 8.5, 48.53], [-5.51, 5.61, 48.53], [-0.4, 3.52, 47.3], [-7.93, 5.02, 47.37], [-0.87, 7.0, 46.14], [-0.99, 1.09, 46.14], [-9.9, 7.0, 44.99], [-7.01, 4.1, 44.99], [1.1, 5.02, 43.77], [-6.42, 6.53, 43.83], [0.63, 8.5, 42.61], [0.51, 2.6, 42.61], [-8.39, 8.5, 41.46], [-5.51, 5.61, 41.45], [-0.4, 3.52, 40.23], [-7.93, 5.02, 40.29], [-0.87, 7.0, 39.07], [-0.99, 1.09, 39.07], [-9.9, 7.0, 37.92], [-7.01, 4.1, 37.92], [1.1, 5.02, 36.69], [-6.42, 6.53, 36.76], [0.63, 8.5, 35.53], [0.51, 2.6, 35.53], [-8.41, 8.48, 34.34], [-5.52, 5.64, 34.34], [-0.38, 3.48, 33.17], [-7.96, 5.02, 33.18], [-0.28, 6.29, 30.94], [-1.12, 1.2, 31.94], [1.49, 1.69, 30.21], [-6.82, 3.9, 30.97], [-6.03, 6.06, 29.44]], "relaxed_positions_A": [[-7.62, 4.87, 6.98], [-2.39, 9.66, 8.98], [-6.56, 5.57, 9.07], [-4.5, 10.53, 10.3], [-1.6, 7.62, 10.34], [-3.02, 6.02, 11.8], [-5.99, 9.02, 11.85], [-7.52, 4.57, 13.33], [-4.51, 7.47, 13.33], [-6.02, 6.02, 14.83], [-3.01, 9.03, 14.83], [-1.45, 7.52, 16.32], [-4.57, 10.53, 16.32], [-6.02, 9.03, 17.82], [-3.01, 6.02, 17.82], [-4.51, 7.58, 19.31], [-7.52, 4.46, 19.31], [-3.01, 9.03, 20.81], [-6.02, 6.02, 20.81], [-4.46, 10.53, 22.3], [-1.56, 7.52, 22.3], [-3.03, 5.92, 23.96], [-6.0, 9.0, 23.8], [-7.41, 4.61, 25.42], [-4.45, 7.56, 25.4], [-5.48, 5.61, 26.83], [-3.07, 9.23, 26.94], [-4.45, 10.89, 28.41], [4.41, 4.87, 6.98], [3.63, 3.64, 8.98], [5.47, 5.57, 9.07], [1.52, 4.51, 10.3], [-7.62, 7.62, 10.34], [-9.04, 6.02, 11.8], [0.03, 3.0, 11.85], [4.51, 4.57, 13.33], [-10.53, 7.47, 13.33], [0.0, 0.0, 14.83], [3.01, 3.01, 14.83], [-7.47, 7.52, 16.32], [1.45, 4.51, 16.32], [0.0, 3.01, 17.82], [-9.03, 6.02, 17.82], [1.5, 1.56, 19.31], [-7.52, 10.48, 19.31], [3.01, 3.01, 20.81], [0.0, 0.0, 20.81], [1.56, 4.51, 22.3], [-7.58, 7.52, 22.3], [-8.95, 5.97, 23.83], [0.02, 2.99, 23.76], [-7.49, 10.6, 25.26], [-10.42, 7.57, 25.28], [-5.69, 11.81, 26.45], [2.34, 3.81, 26.46], [1.82, 4.73, 28.81], [-1.6, 4.87, 6.98], [-2.39, 3.64, 8.98], [-0.54, 5.57, 9.07], [-4.5, 4.51, 10.3], [-1.6, 1.6, 10.34], [2.99, 6.02, 11.8], [-5.99, 3.0, 11.85], [-1.5, 4.57, 13.33], [1.5, 7.47, 13.33], [0.0, 6.02, 14.83], [-3.01, 3.01, 14.83], [-1.45, 1.5, 16.32], [-4.57, 4.51, 16.32], [-6.02, 3.01, 17.82], [3.01, 6.02, 17.82], [1.5, 7.58, 19.31], [-1.5, 4.46, 19.31], [-3.01, 3.01, 20.81], [0.0, 6.02, 20.81], [-4.46, 4.51, 22.3], [-1.56, 1.5, 22.3], [3.0, 6.03, 23.79], [-0.01, 9.0, 23.81], [-1.2, 4.69, 25.31], [1.63, 7.62, 25.3], [0.77, 5.62, 26.63], [-3.68, 4.08, 25.89], [-3.61, 4.68, 28.4], [2.37, 6.69, 53.44], [-4.28, 4.36, 53.42], [2.02, 4.04, 53.13], [-6.71, 9.77, 52.35], [-4.2, 7.29, 52.13], [-1.91, 2.02, 50.73], [-3.43, 9.52, 50.84], [-2.49, 5.58, 49.79], [3.56, 5.57, 49.61], [-5.36, 11.48, 48.48], [-2.48, 8.58, 48.47], [2.62, 6.49, 47.25], [-4.9, 8.0, 47.31], [-3.86, 3.96, 46.09], [2.03, 4.07, 46.09], [-6.87, 9.97, 44.94], [-3.99, 7.08, 44.94], [-1.89, 1.98, 43.71], [-3.39, 9.5, 43.78], [-2.36, 5.46, 42.55], [3.54, 5.57, 42.55], [-5.36, 11.48, 41.4], [-2.48, 8.58, 41.4], [2.62, 6.49, 40.18], [-4.9, 8.0, 40.24], [-3.86, 3.96, 39.01], [2.03, 4.07, 39.02], [-6.87, 9.97, 37.86], [-3.99, 7.08, 37.86], [-1.89, 1.98, 36.64], [-3.39, 9.5, 36.7], [-2.36, 5.46, 35.48], [3.54, 5.57, 35.48], [-5.46, 11.61, 34.16], [-2.49, 8.59, 34.3], [2.63, 6.5, 33.12], [-4.97, 8.11, 33.27], [-3.64, 3.66, 31.7], [2.04, 4.11, 32.01], [-7.1, 10.18, 30.49], [-3.98, 6.96, 31.04], [-2.7, 8.7, 29.54], [-0.64, 3.68, 53.44], [-1.27, 7.37, 53.42], [-0.99, 1.03, 53.13], [-9.72, 6.77, 52.35], [-7.21, 4.28, 52.13], [1.1, 5.03, 50.73], [-6.44, 6.51, 50.84], [0.52, 8.59, 49.79], [0.55, 2.56, 49.61], [-8.37, 8.47, 48.48], [-5.49, 5.57, 48.47], [-0.39, 3.49, 47.25], [-7.91, 4.99, 47.31], [-0.85, 6.97, 46.09], [-0.98, 1.06, 46.09], [-9.88, 6.97, 44.94], [-6.99, 4.07, 44.94], [1.12, 4.99, 43.71], [-6.4, 6.49, 43.78], [0.65, 8.47, 42.55], [0.53, 2.56, 42.55], [-8.37, 8.47, 41.4], [-5.49, 5.57, 41.4], [-0.39, 3.49, 40.18], [-7.91, 4.99, 40.24], [-0.85, 6.97, 39.01], [-0.98, 1.06, 39.02], [-9.88, 6.97, 37.86], [-6.99, 4.07, 37.86], [1.12, 4.99, 36.64], [-6.4, 6.49, 36.7], [0.65, 8.47, 35.48], [0.53, 2.56, 35.48], [-8.42, 8.47, 34.29], [-5.51, 5.6, 34.27], [-0.39, 3.44, 33.1], [-7.98, 5.01, 33.15], [-0.38, 6.37, 31.09], [-1.14, 1.18, 31.84], [1.48, 1.63, 30.16], [-6.83, 3.89, 30.94], [-6.05, 6.05, 29.42]], "largest_force_eV_per_A": 0.039}, "notes_on_the_results": {"warnings": ["CuAlTe₂'s bare levels, and so the dipole, are those of its partly filled plane, and may be far from a real surface's. So may the line-up, where the crystals hardly bond.", "Alone, the slab of KSnAs has states deep in its gap, as a face that isn't fully reconstructed does. Its bare levels, the dipole and the work may therefore be far from a real surface's, and so may the line-up where the crystals hardly bond.", "The joined cell has next to no gap in r²SCAN, so the offsets depend on how the states there are filled.", "The joined cell has rearranged, moving an atom of Al in CuAlTe₂ by 1.6 Å, and another search could end elsewhere."]}, "run_times": ["structure search with the learned potential PET-MAD and D3 (168 atoms): 341 s on 16 vCPUs (AMD EPYC).", "r²SCAN+rVV10 potentials and edges of a bulk crystal in our DFT code, 2 runs (6 to 8 atoms): 8 to 12 s each on 16 vCPUs (AMD EPYC, Intel Xeon).", "HSE06 band edges of a bulk crystal in our DFT code, 2 runs (6 to 8 atoms): 14 to 17 s each on 16 vCPUs (AMD EPYC).", "r²SCAN+rVV10 relaxation of a slab in our DFT code, 3 runs (84 to 168 atoms): 196 to 1,236 s each on 16 vCPUs (Intel Xeon).", "r²SCAN+rVV10 single point of a slab in our DFT code, 3 runs (84 to 168 atoms): 123 to 1,734 s each on 16 vCPUs (Intel Xeon)."]}